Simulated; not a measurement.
{"series": "Cl at the Σ5 (001) twist boundary of fcc metals", "what_changes": "the host", "about": "These values are gathered from the members' own records, and the series may have further members that aren't given here. A pair of members is compared in the methods that have both. The methods disagree on it if two put it in opposite orders, each by more than any stated margin, and it's otherwise too close to tell if one is within that margin. Signs are counted likewise. A percentage is null where the mean size is within the margin. Agreement between methods doesn't show that they're right.", "quantities": [{"quantity": "segregation energy, in eV: the guest's lowest form at the boundary less its lowest in the bulk, so negative where it's bound", "methods_and_checks": ["r²SCAN relaxations, from a learned potential's search, with the other methods as single points on those structures, scaled to their own lattices. They're at 0 K, with one guest in a small periodic cell. In our tests on 14 cases in metals, twice the area moved the lowest segregation energy by 0.04 eV on average (6% of the mean size, and at most 0.20 eV), and the change in the work of separation by 0.05 eV on average (5% of the mean size, and at most 0.39 eV). Harder searches on other potentials found a form over 0.05 eV lower, in the bulk or at the boundary, in none of 40 random cases, and on the faces in 1 of 40. This sort missed its lab check, of segregation energies in metals. Differences between guests' enthalpies in one metal were off by 0.43 eV, or 139% of their measured size. The median of three of our higher-energy boundaries stood for a polycrystal. Ours is the lowest site's energy at 0 K, while a measurement is made hot, and averages over many sites."], "members": [{"member": "Cu", "r²SCAN": -0.9, "PBEsol": -0.8, "RPBE": -0.76}, {"member": "Rh", "r²SCAN": -1.54, "PBEsol": -1.49, "RPBE": -1.39}, {"member": "Ir", "r²SCAN": -2.05, "PBEsol": -1.9, "RPBE": -1.84}], "agreement": {"margin": 0.05, "all methods": {"on_each_member's_sign": {"agree": 3, "disagree": 0}, "on_each_pair's_order": {"agree": 3, "disagree": 0}}, "PBEsol against r²SCAN": {"on_each_member's_sign": {"agree": 3, "disagree": 0}, "on_each_pair's_order": {"agree": 3, "disagree": 0}, "mean_difference": 0.1, "mean_absolute_difference_as_percent_of_the_mean_size": 6.7, "mean_absolute_difference_in_changes_between_members_as_percent_of_their_mean_size": 8.7}, "RPBE against r²SCAN": {"on_each_member's_sign": {"agree": 3, "disagree": 0}, "on_each_pair's_order": {"agree": 3, "disagree": 0}, "mean_difference": 0.167, "mean_absolute_difference_as_percent_of_the_mean_size": 11.1, "mean_absolute_difference_in_changes_between_members_as_percent_of_their_mean_size": 6.1}}}, {"quantity": "change in the ideal work of separation, in eV for each guest, when the boundary is parted into two free faces, with the guest in its lowest form on or just under either face", "methods_and_checks": ["r²SCAN relaxations, from a learned potential's search, with the other methods as single points on those structures, scaled to their own lattices. They're at 0 K, with one guest in a small periodic cell. In our tests on 14 cases in metals, twice the area moved the lowest segregation energy by 0.04 eV on average (6% of the mean size, and at most 0.20 eV), and the change in the work of separation by 0.05 eV on average (5% of the mean size, and at most 0.39 eV). Harder searches on other potentials found a form over 0.05 eV lower, in the bulk or at the boundary, in none of 40 random cases, and on the faces in 1 of 40. This sort passed its lab check, of the sign of a guest's effect on cohesion in metals. Most of those measurements are loose, and the size of the change is unchecked."], "members": [{"member": "Cu", "r²SCAN": -3.09, "PBEsol": -2.96, "RPBE": -2.77}, {"member": "Rh", "r²SCAN": -3.73, "PBEsol": -3.68, "RPBE": -3.52}, {"member": "Ir", "r²SCAN": -4.59, "PBEsol": -4.43, "RPBE": -4.43}], "agreement": {"margin": 0.05, "all methods": {"on_each_member's_sign": {"agree": 3, "disagree": 0}, "on_each_pair's_order": {"agree": 3, "disagree": 0}}, "PBEsol against r²SCAN": {"on_each_member's_sign": {"agree": 3, "disagree": 0}, "on_each_pair's_order": {"agree": 3, "disagree": 0}, "mean_difference": 0.113, "mean_absolute_difference_as_percent_of_the_mean_size": 3.0, "mean_absolute_difference_in_changes_between_members_as_percent_of_their_mean_size": 7.3}, "RPBE against r²SCAN": {"on_each_member's_sign": {"agree": 3, "disagree": 0}, "on_each_pair's_order": {"agree": 3, "disagree": 0}, "mean_difference": 0.23, "mean_absolute_difference_as_percent_of_the_mean_size": 6.0, "mean_absolute_difference_in_changes_between_members_as_percent_of_their_mean_size": 10.7}}}]}